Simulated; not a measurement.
{"material": "I4/m Ti₅Te₄(110) on P2/c InTaO₄(010)", "family": "metals on semiconductors and insulators", "design": {"substrate": "InTaO4", "film": "Ti5Te4", "fit": 1}, "method": "One abrupt interface between two stoichiometric slabs in vacuum, at 0 K, with the film strained to the substrate. Indices are on the axes of each space group's standard setting. Each crystal was relaxed beforehand in r²SCAN+rVV10 in VASP. The learned potential PET-MAD ranked its faces and endings, and with D3 chose the arrangement, and but for magnetic metals and some other magnets set the film's thinning and inner displacements and each slab's far face, which DFT holds as they are. r²SCAN+rVV10 in our DFT code (PAW, 480 eV, dipole correction) relaxed up to 6 Å on each side of the interface, and the same atoms of each slab alone, for up to three pairs of endings. The values are those of the pair with the highest work of separation less the cost of its two cuts, which is the potential's less what the bare slabs gain in DFT. Band edges are those of the unstrained bulk crystals in HSE06, plus any spin–orbit shift from r²SCAN in VASP, lined up by the atoms' potentials in each slab's middle, and followed to the interface along any field there.", "check_against_measurements": {"summary": "The barriers were compared with published measurements on 249 pairs, whatever face was measured and with a pair's two barriers related by its measured gap, and were 0.45 eV off for electrons and 0.53 for holes (root mean square), with the largest misses on wide gaps. Their differences between two substrates under one metal beat predicting none, though for electrons only narrowly without the gaps of over 5 eV, but those between two metals on one substrate didn't: they were 0.44 eV off against 0.38, though 70% of those measured at 0.2 eV or more had the right sign. The works were compared with those of 62 pairs, mostly from liquid drops on ceramics or glass and then raised by 28% (the median by which the solid metals' calculated surface energies exceed their liquids' measured surface tensions), and were 0.76 J/m² too high on average, most of all on nitrides, SiC and diamond, and their differences were worse than predicting none (1.04 against 0.54 J/m²). The dipole is unchecked. Where two metals' barriers were calculated to differ by 0.65 eV or more, the measured difference was typically a third of that, so a ranking of metals is the calculation's, and may not hold in real contacts. The 25 electron barriers that were calculated at 0.6 eV or less, with 1.5 eV or more for holes, were 0.5 eV too low on average. About a fifth of the library was added after this comparison: most of its magnets, ordered alloys and semimetals, every crystal of over 24 atoms, and those with Pr, Nd or a noble gas. Eleven electron barriers with those metals, seven of them Cr's, were then 0.77 eV off, or 0.43 without Cr on BN, which was 2.2 eV too low. Three more were stopped unfinished.", "properties": {"electron barrier": {"bar": "missed, with an error in a change of substrate of 0.63 eV, against a bar of 0.40 and 1.31 for predicting no change", "least_change_taken_as_resolved": "0.65 eV"}, "hole barrier": {"bar": "missed, with an error in a change of substrate of 0.80 eV, against a bar of 0.40 and 1.71 for predicting no change", "least_change_taken_as_resolved": "0.8 eV"}}, "failed": {"a barrier's change between two metals on one substrate": "an error of 0.44 eV, against a bar of 0.40 and 0.38 for predicting no change", "work of separation": "an error in a change of 1.04 J/m², against a bar of 0.45 and 0.54 for predicting no change"}}, "known_limit": "Against measurements of liquid metals on crystals with a gap, this method's works of separation did worse than predicting no change. They are those of ideal, clean faces, and can be many times the measured ones, above all on diamond, SiC and nitrides.", "warnings": ["Nothing tests how far the two crystals would react in time, or whether this interface could be grown. Other faces, endings or oxygen contents can give very different values."], "substrate": {"formula": "InTaO4", "space_group": "P2/c", "lattice_lengths_A": [4.837, 5.782, 5.162], "face": "(010)", "cells_in_the_ending": 1, "outer_planes_before_relaxing": "O₂, In at 0.3 Å, Ta at 1.2 Å, O₂ at 1.6 Å", "on_the_relaxed_bare_face": "each element's outermost atom lies at a depth of 0.0 Å for O, 0.5 Å for In and 1.1 Å for Ta", "hse06_gap_eV": 5.36, "r2scan_rvv10_gap_without_spin_orbit_coupling_eV": 4.31, "spin_orbit_coupling_included": true, "bare_ionisation_energy_eV": 8.05, "bare_electron_affinity_eV": 2.7}, "film": {"formula": "Ti5Te4", "space_group": "I4/m", "lattice_lengths_A": [10.152, 10.152, 3.738], "face": "(110)", "cells_in_the_ending": 1, "outer_planes_before_relaxing": "TiTe, Te at 0.8 Å, Ti at 2.0 Å, Ti at 2.4 Å", "on_the_relaxed_bare_face": "each element's outermost atom lies at a depth of 0.0 Å for Te and 0.5 Å for Ti", "note": "The lattice lengths are the unstrained crystal's, and the bare levels the strained film's.", "bare_work_function_eV": 3.68}, "fit": "3 cells of Ti₅Te₄(110) on 3 of InTaO₄(010), with [1-1-1] along [10-1], in 74.9 Å² and 198 atoms; the film is strained by −2.8% and −4.3% in the plane and +2.6% along its normal", "values": {"electron_barrier_eV": 1.05, "hole_barrier_eV": 4.31, "work_of_separation_J_per_m2": 1.12, "shortest_distance_across_A": 2.01, "interface_dipole_eV": -0.06}, "standard_errors": {}, "definitions": {"electron_barrier_eV": "The substrate's conduction edge less the Fermi level.", "hole_barrier_eV": "The Fermi level less the substrate's valence edge.", "work_of_separation_J_per_m2": "The energy to part the interface into two relaxed slabs, with the film still strained.", "shortest_distance_across_A": "The shortest distance between an atom of the substrate and one of the film.", "interface_dipole_eV": "How far joining raises the film's levels against the substrate's, from where a common vacuum level puts them."}, "search": ["the learned potential PET-MAD, with D3's dispersion, relaxed 32 placings, and has a work of separation of 1.27 J/m² for this one", "InTaO₄ ends, before relaxing and in one cell of its face, in O₂, In at 0.3 Å, Ta at 1.2 Å, O₂ at 1.6 Å", "Ti₅Te₄ ends, before relaxing and in one cell of its face, in TiTe, Te at 0.8 Å, Ti at 2.0 Å, Ti at 2.4 Å"], "other_endings": [], "bonding": "shortest distance across 2.01 Å (Ti–O, the film's atom first); contacts within 1.17 times their covalent radii and 0.7 Å of both atoms' shortest: Ti–O 5.3 per nm² at 2.01–2.18 Å, Te–In 1.3 per nm² at 2.82 Å", "structure": {"cell_A": [[4.957, 5.161, 0.0], [-9.555, 5.161, 0.0], [0.0, 0.0, 50.4]], "symbols": "O O In Ta O O O O Ta In O O O O In Ta O O O O Ta In O O O O In Ta O O O O Ta In O O O O In Ta O O O O Ta In O O O O In Ta O O O O Ta In O O O O In Ta O O O O Ta In O O O O In Ta O O O O Ta In O O O O In Ta O O O O Ta In O O O O In Ta O O O O Ta In O O O O In Ta O O O O Ta In O O O O In Ta O O O O Ta In O O O O In Ta O O O O Ta In O O Te Ti Te Ti Ti Ti Te Ti Te Te Ti Te Ti Ti Ti Te Ti Te Te Ti Te Ti Ti Ti Te Ti Te Te Ti Te Ti Ti Ti Te Ti Te Te Ti Te Ti Ti Ti Te Ti Te Te Ti Te Ti Ti Ti Te Ti Te", "substrate_atoms": 144, "positions_from_the_learned_potential_A": [[-3.41, 7.44, 7.09], [-1.13, 5.47, 7.09], [-4.63, 9.04, 7.63], [-2.27, 6.45, 8.21], [-8.2, 4.89, 8.73], [-1.18, 8.01, 8.73], [-1.25, 5.47, 9.88], [-3.29, 7.44, 9.88], [-2.21, 9.03, 10.33], [-4.69, 6.45, 11.13], [-0.97, 8.25, 11.51], [-8.4, 4.65, 11.51], [-3.51, 7.23, 12.86], [-1.03, 5.67, 12.86], [-4.63, 9.03, 13.2], [-2.27, 6.45, 14.06], [-8.18, 4.84, 14.47], [-1.19, 8.07, 14.47], [-1.25, 5.49, 15.65], [-3.29, 7.42, 15.65], [-7.17, 3.87, 16.07], [-4.69, 6.45, 16.93], [-0.97, 8.25, 17.27], [-8.4, 4.65, 17.27], [-3.51, 7.23, 18.64], [-1.03, 5.67, 18.64], [-4.63, 9.03, 18.98], [-2.27, 6.45, 19.84], [-8.18, 4.84, 20.26], [-1.19, 8.07, 20.26], [-1.25, 5.49, 21.44], [-3.29, 7.42, 21.44], [-7.17, 3.87, 21.85], [-4.69, 6.45, 22.71], [-0.97, 8.25, 23.05], [-8.4, 4.65, 23.05], [-3.53, 7.2, 24.45], [-1.05, 5.66, 24.42], [-4.64, 9.01, 24.71], [-2.28, 6.45, 25.61], [-8.19, 4.83, 25.96], [-1.18, 8.04, 25.99], [-1.17, 5.48, 27.17], [-3.28, 7.4, 27.24], [-7.18, 3.89, 27.57], [-4.69, 6.34, 28.45], [-0.94, 8.34, 28.71], [-8.31, 4.78, 28.76], [1.3, 2.28, 7.09], [-5.97, 5.47, 7.09], [0.09, 3.88, 7.63], [-7.11, 6.45, 8.21], [1.47, 4.89, 8.73], [-6.01, 8.01, 8.73], [-6.09, 5.47, 9.88], [1.43, 2.28, 9.88], [2.51, 3.87, 10.33], [0.03, 1.29, 11.13], [-5.81, 8.25, 11.51], [1.27, 4.65, 11.51], [1.21, 2.07, 12.86], [-5.87, 5.67, 12.86], [0.09, 3.87, 13.2], [-7.11, 6.45, 14.06], [1.49, 4.84, 14.47], [-6.03, 8.07, 14.47], [-6.09, 5.49, 15.65], [1.43, 2.25, 15.65], [2.51, 3.87, 16.07], [0.03, 1.29, 16.93], [-5.81, 8.25, 17.27], [1.27, 4.65, 17.27], [1.21, 2.07, 18.64], [-5.87, 5.67, 18.64], [0.09, 3.87, 18.98], [-7.11, 6.45, 19.84], [1.49, 4.84, 20.26], [-6.03, 8.07, 20.26], [-6.09, 5.49, 21.44], [1.43, 2.25, 21.44], [2.51, 3.87, 21.85], [0.03, 1.29, 22.71], [-5.81, 8.25, 23.05], [1.27, 4.65, 23.05], [1.22, 2.08, 24.4], [-5.86, 5.68, 24.41], [0.09, 3.87, 24.7], [-7.11, 6.44, 25.58], [1.45, 4.87, 26.03], [-6.06, 8.09, 26.06], [-6.07, 5.49, 27.13], [1.35, 2.23, 27.15], [2.41, 3.83, 27.57], [0.03, 1.22, 28.44], [-6.21, 8.1, 28.95], [1.11, 4.66, 28.77], [-3.53, 2.28, 7.09], [3.71, 5.47, 7.09], [-4.75, 3.88, 7.63], [-2.39, 1.29, 8.21], [-3.36, 4.89, 8.73], [-1.3, 2.85, 8.73], [3.59, 5.47, 9.88], [-3.41, 2.28, 9.88], [-2.33, 3.87, 10.33], [0.15, 6.45, 11.13], [-1.09, 3.09, 11.51], [-3.57, 4.65, 11.51], [-3.63, 2.07, 12.86], [3.81, 5.67, 12.86], [-4.75, 3.87, 13.2], [-2.39, 1.29, 14.06], [-3.35, 4.84, 14.47], [-1.31, 2.91, 14.47], [3.59, 5.49, 15.65], [-3.41, 2.25, 15.65], [-2.33, 3.87, 16.07], [0.15, 6.45, 16.93], [-1.09, 3.09, 17.27], [-3.57, 4.65, 17.27], [-3.63, 2.07, 18.64], [3.81, 5.67, 18.64], [-4.75, 3.87, 18.98], [-2.39, 1.29, 19.84], [-3.35, 4.84, 20.26], [-1.31, 2.91, 20.26], [3.59, 5.49, 21.44], [-3.41, 2.25, 21.44], [-2.33, 3.87, 21.85], [0.15, 6.45, 22.71], [-1.09, 3.09, 23.05], [-3.57, 4.65, 23.05], [-3.61, 2.08, 24.48], [3.81, 5.67, 24.46], [-4.73, 3.89, 24.74], [-2.36, 1.29, 25.63], [-3.33, 4.8, 26.15], [-1.23, 2.88, 26.07], [3.53, 5.44, 27.3], [-3.29, 2.28, 27.32], [-2.17, 3.87, 27.66], [0.12, 6.58, 28.32], [-0.92, 3.05, 28.93], [-3.04, 4.73, 29.09], [-6.62, 6.43, 43.31], [-4.1, 7.28, 42.81], [-4.74, 9.87, 42.51], [1.06, 1.62, 41.23], [-2.69, 6.08, 40.77], [-3.25, 8.82, 40.4], [-7.0, 5.74, 39.15], [1.88, 3.12, 38.45], [-5.1, 9.2, 38.34], [1.34, 2.13, 35.93], [-5.65, 8.21, 35.82], [-3.14, 9.03, 35.16], [-6.92, 6.0, 33.89], [-4.29, 6.96, 33.52], [-4.8, 9.73, 33.1], [1.01, 1.54, 31.69], [-5.97, 7.44, 30.82], [-3.47, 8.33, 31.16], [-0.25, 2.99, 43.31], [2.27, 3.84, 42.81], [1.63, 6.43, 42.51], [-2.13, 3.34, 41.23], [-5.87, 7.8, 40.77], [3.12, 5.38, 40.4], [-0.63, 2.3, 39.15], [-1.3, 4.84, 38.45], [1.27, 5.76, 38.34], [-1.85, 3.85, 35.93], [0.72, 4.77, 35.82], [3.24, 5.59, 35.15], [-0.48, 2.52, 33.86], [2.12, 3.53, 33.48], [1.54, 6.25, 33.11], [-2.2, 3.22, 31.82], [0.26, 3.91, 30.51], [2.88, 4.95, 31.12], [-3.44, 4.71, 43.31], [-0.91, 5.56, 42.81], [-1.55, 8.15, 42.51], [-5.31, 5.06, 41.23], [0.5, 4.36, 40.77], [-0.06, 7.1, 40.4], [-3.82, 4.02, 39.15], [-4.49, 6.56, 38.45], [-1.92, 7.48, 38.34], [-5.03, 5.57, 35.93], [-2.46, 6.49, 35.82], [0.05, 7.31, 35.17], [-3.7, 4.24, 33.9], [-1.07, 5.21, 33.54], [-1.66, 7.93, 33.13], [-5.46, 4.89, 31.86], [-3.11, 5.65, 30.86], [-0.4, 6.5, 31.12]], "relaxed_positions_A": [[-3.41, 7.44, 7.09], [-1.13, 5.47, 7.09], [-4.63, 9.04, 7.63], [-2.27, 6.45, 8.21], [-8.2, 4.89, 8.73], [-1.18, 8.01, 8.73], [-1.25, 5.47, 9.88], [-3.29, 7.44, 9.88], [-2.21, 9.03, 10.33], [-4.69, 6.45, 11.13], [-0.97, 8.25, 11.51], [-8.4, 4.65, 11.51], [-3.51, 7.23, 12.86], [-1.03, 5.67, 12.86], [-4.63, 9.03, 13.2], [-2.27, 6.45, 14.06], [-8.18, 4.84, 14.47], [-1.19, 8.07, 14.47], [-1.25, 5.49, 15.65], [-3.29, 7.42, 15.65], [-7.17, 3.87, 16.07], [-4.69, 6.45, 16.93], [-0.97, 8.25, 17.27], [-8.4, 4.65, 17.27], [-3.51, 7.23, 18.64], [-1.03, 5.67, 18.64], [-4.63, 9.03, 18.98], [-2.27, 6.45, 19.84], [-8.18, 4.84, 20.26], [-1.19, 8.07, 20.26], [-1.25, 5.49, 21.44], [-3.29, 7.42, 21.44], [-7.17, 3.87, 21.85], [-4.69, 6.45, 22.71], [-0.97, 8.25, 23.05], [-8.4, 4.65, 23.05], [-3.52, 7.21, 24.42], [-1.06, 5.65, 24.4], [-4.64, 9.01, 24.76], [-2.28, 6.45, 25.62], [-8.18, 4.84, 25.96], [-1.19, 8.03, 25.98], [-1.17, 5.47, 27.16], [-3.29, 7.39, 27.23], [-7.18, 3.89, 27.6], [-4.7, 6.36, 28.49], [-0.92, 8.36, 28.7], [-8.32, 4.77, 28.76], [1.3, 2.28, 7.09], [-5.97, 5.47, 7.09], [0.09, 3.88, 7.63], [-7.11, 6.45, 8.21], [1.47, 4.89, 8.73], [-6.01, 8.01, 8.73], [-6.09, 5.47, 9.88], [1.43, 2.28, 9.88], [2.51, 3.87, 10.33], [0.03, 1.29, 11.13], [-5.81, 8.25, 11.51], [1.27, 4.65, 11.51], [1.21, 2.07, 12.86], [-5.87, 5.67, 12.86], [0.09, 3.87, 13.2], [-7.11, 6.45, 14.06], [1.49, 4.84, 14.47], [-6.03, 8.07, 14.47], [-6.09, 5.49, 15.65], [1.43, 2.25, 15.65], [2.51, 3.87, 16.07], [0.03, 1.29, 16.93], [-5.81, 8.25, 17.27], [1.27, 4.65, 17.27], [1.21, 2.07, 18.64], [-5.87, 5.67, 18.64], [0.09, 3.87, 18.98], [-7.11, 6.45, 19.84], [1.49, 4.84, 20.26], [-6.03, 8.07, 20.26], [-6.09, 5.49, 21.44], [1.43, 2.25, 21.44], [2.51, 3.87, 21.85], [0.03, 1.29, 22.71], [-5.81, 8.25, 23.05], [1.27, 4.65, 23.05], [1.22, 2.09, 24.38], [-5.86, 5.67, 24.39], [0.09, 3.87, 24.75], [-7.11, 6.44, 25.59], [1.46, 4.88, 26.03], [-6.05, 8.08, 26.05], [-6.06, 5.49, 27.12], [1.36, 2.24, 27.15], [2.43, 3.83, 27.61], [0.02, 1.24, 28.48], [-6.18, 8.11, 28.97], [1.14, 4.62, 28.8], [-3.53, 2.28, 7.09], [3.71, 5.47, 7.09], [-4.75, 3.88, 7.63], [-2.39, 1.29, 8.21], [-3.36, 4.89, 8.73], [-1.3, 2.85, 8.73], [3.59, 5.47, 9.88], [-3.41, 2.28, 9.88], [-2.33, 3.87, 10.33], [0.15, 6.45, 11.13], [-1.09, 3.09, 11.51], [-3.57, 4.65, 11.51], [-3.63, 2.07, 12.86], [3.81, 5.67, 12.86], [-4.75, 3.87, 13.2], [-2.39, 1.29, 14.06], [-3.35, 4.84, 14.47], [-1.31, 2.91, 14.47], [3.59, 5.49, 15.65], [-3.41, 2.25, 15.65], [-2.33, 3.87, 16.07], [0.15, 6.45, 16.93], [-1.09, 3.09, 17.27], [-3.57, 4.65, 17.27], [-3.63, 2.07, 18.64], [3.81, 5.67, 18.64], [-4.75, 3.87, 18.98], [-2.39, 1.29, 19.84], [-3.35, 4.84, 20.26], [-1.31, 2.91, 20.26], [3.59, 5.49, 21.44], [-3.41, 2.25, 21.44], [-2.33, 3.87, 21.85], [0.15, 6.45, 22.71], [-1.09, 3.09, 23.05], [-3.57, 4.65, 23.05], [-3.61, 2.08, 24.46], [3.8, 5.66, 24.43], [-4.73, 3.89, 24.78], [-2.37, 1.29, 25.63], [-3.34, 4.82, 26.13], [-1.24, 2.87, 26.07], [3.56, 5.44, 27.27], [-3.31, 2.29, 27.3], [-2.19, 3.87, 27.67], [0.13, 6.56, 28.37], [-0.95, 3.09, 28.93], [-3.07, 4.72, 29.08], [-6.61, 6.43, 43.36], [-4.08, 7.28, 42.87], [-4.73, 9.87, 42.56], [1.07, 1.62, 41.29], [-2.68, 6.08, 40.82], [-3.24, 8.82, 40.45], [-6.99, 5.75, 39.2], [1.9, 3.12, 38.5], [-5.09, 9.21, 38.4], [1.35, 2.13, 35.98], [-5.64, 8.22, 35.87], [-3.13, 9.02, 35.18], [-6.9, 5.99, 33.93], [-4.3, 6.96, 33.52], [-4.8, 9.72, 33.11], [1.02, 1.51, 31.73], [-5.98, 7.4, 30.9], [-3.46, 8.29, 31.17], [-0.24, 2.99, 43.36], [2.29, 3.84, 42.87], [1.64, 6.43, 42.56], [-2.12, 3.34, 41.29], [-5.86, 7.8, 40.82], [3.13, 5.38, 40.45], [-0.62, 2.31, 39.2], [-1.29, 4.84, 38.5], [1.28, 5.77, 38.4], [-1.83, 3.85, 35.98], [0.73, 4.78, 35.87], [3.25, 5.59, 35.16], [-0.46, 2.54, 33.89], [2.15, 3.5, 33.49], [1.52, 6.23, 33.11], [-2.2, 3.2, 31.84], [0.26, 3.86, 30.58], [2.89, 4.93, 31.14], [-3.43, 4.71, 43.36], [-0.9, 5.56, 42.87], [-1.54, 8.15, 42.56], [-5.3, 5.06, 41.29], [0.51, 4.36, 40.82], [-0.05, 7.1, 40.45], [-3.8, 4.03, 39.2], [-4.47, 6.56, 38.5], [-1.9, 7.49, 38.4], [-5.02, 5.58, 35.98], [-2.45, 6.5, 35.87], [0.07, 7.29, 35.19], [-3.67, 4.23, 33.93], [-1.08, 5.2, 33.55], [-1.64, 7.91, 33.15], [-5.45, 4.88, 31.9], [-3.13, 5.63, 30.87], [-0.43, 6.46, 31.13]], "largest_force_eV_per_A": 0.016}, "run_times": ["structure search with the learned potential PET-MAD and D3 (198 atoms): 429 s on 16 vCPUs (AMD EPYC).", "r²SCAN+rVV10 potentials and edges of a bulk crystal in our DFT code (12 atoms): 5 s on 16 vCPUs (AMD EPYC).", "HSE06 band edges of a bulk crystal in our DFT code (12 atoms): 8 s on 16 vCPUs (AMD EPYC).", "r²SCAN+rVV10 relaxation of a slab in our DFT code, 3 runs (54 to 198 atoms): 40 to 468 s each on 16 vCPUs (AMD EPYC).", "r²SCAN+rVV10 single point of a slab in our DFT code (198 atoms): 344 s on 60 vCPUs (Intel Xeon).", "r²SCAN+rVV10 single point of a slab in our DFT code, 2 runs (54 to 144 atoms): 142 to 284 s each on 16 vCPUs (AMD EPYC)."]}